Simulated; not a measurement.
{"formula": "La21Mn8Si7C12", "space_group": "Fm-3m", "property": "Bader charges", "method": {"name": "r²SCAN, with Bader's analysis of the density", "program": "our DFT code", "known_error": "In our tests on over 100 crystals, our DFT code's and VASP's mean charges of an element differed by 0.01 e in the median, and by about 0.3 e at most, in perchlorates, where our DFT code's match a calculation with all the electrons."}, "notes": ["Sites are numbered by element in the order of the structure's list, and are given only where an element's atoms differ by 0.05 e or more.", "A Bader charge is not an oxidation state: in a salt it's usually smaller, and in an alloy it also counts how the atoms share the space.", "Our own script averages the atoms' charges, and gives any maximum of the density on a bond between two like atoms of a non-metal or metalloid to those atoms.", "Electrons between the atoms, as in an electride, count as an atom's unless the density has a maximum there.", "The remaining notes are on the crystal's structure and ground state.", "r²SCAN can give a metal moments that are too large, or that the real one lacks, and can choose the wrong order."], "values": {"mean_charges_e": {"La": 1.42, "Mn": 0.49, "Si": -2.05, "C": -1.62}, "charges_of_unlike_sites_e": {"La1": 1.31, "La2": 1.51, "La3": 1.37}, "mean_basin_volumes_Å3": {"La": 24.1, "Mn": 12.8, "Si": 38.7, "C": 15.1}}, "structure": {"cell": {"a": 16.192}, "sites": [["La", "4a", 0, 0, 0], ["La", "32f", 0.1304, 0.1304, 0.1304], ["La", "48i", 0.5, 0.1645, 0.1645], ["Mn", "32f", 0.3065, 0.3065, 0.3065], ["Si", "4b", 0.5, 0.5, 0.5], ["Si", "24e", 0.2075, 0, 0], ["C", "48g", 0.1076, 0.25, 0.25]], "relaxed_in": "r²SCAN", "starting_structure": "a guess, made by putting other elements into another crystal's structure, and relaxing or resizing it with learned potentials"}, "ground_state": {"method": "r²SCAN", "program": "our DFT code", "energy_above_hull_meV_per_atom": 0, "magnetic_order": "ferromagnetic"}, "run_times": {"this_property": ["Our DFT code, r²SCAN single point with Bader charges (48 atoms, 108 k-points, spin-polarised): 5.9 min on 16 vCPUs (Intel Xeon)."]}}